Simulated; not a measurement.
{"material": "Fm-3m TaN(100) on Pmn2₁ Cu₂HgSiS₄(010)", "family": "metals on semiconductors and insulators", "design": {"substrate": "Cu2HgSiS4", "film": "TaN Fm-3m", "fit": 1}, "method": "One abrupt interface between two stoichiometric slabs in vacuum, at 0 K, with the film strained to the substrate. Each crystal was relaxed beforehand in r²SCAN+rVV10 in VASP. The learned potential PET-MAD ranked its faces and endings, and with D3 chose the arrangement, and but for a ferromagnet set the film's thinning and inner displacements and each slab's far face, which DFT holds as they are. r²SCAN+rVV10 in our DFT code (PAW, 480 eV, dipole correction) relaxed up to 6 Å on each side of the interface, and the same atoms of each slab alone, for up to three pairs of endings. The values are those of the pair with the highest work of separation less what its two cuts cost in the potential. Band edges are those of the unstrained bulk crystals in HSE06, plus any spin–orbit shift from r²SCAN in VASP, lined up by the atoms' potentials in each slab's middle, and followed to the interface along any field there.", "check_against_measurements": {"summary": "The barriers were compared with published measurements on 249 pairs, whatever face was measured and with a pair's two barriers related by its measured gap, and were 0.45 eV off for electrons and 0.53 for holes (root mean square), with the largest misses on wide gaps. Their differences between two substrates under one metal beat predicting none, though for electrons only narrowly without the gaps of over 5 eV, but those between two metals on one substrate didn't: they were 0.44 eV off against 0.38, though 70% of those measured at 0.2 eV or more had the right sign. The works were compared with those of 62 pairs, mostly from liquid drops on ceramics or glass and then raised by 28% (the median by which the solid metals' calculated surface energies exceed their liquids' measured surface tensions), and were 0.76 J/m² too high on average, most of all on nitrides, SiC and diamond, and their differences were worse than predicting none (1.04 against 0.54 J/m²). The dipole is unchecked. Where two metals' barriers were calculated to differ by 0.65 eV or more, the measured difference was typically a third of that, so a ranking of metals is the calculation's, and may not hold in real contacts. The 25 electron barriers that were calculated at 0.6 eV or less, with 1.5 eV or more for holes, were 0.5 eV too low on average. About a fifth of the library was added after this comparison: most of its magnets, ordered alloys and semimetals, every crystal of over 24 atoms, and those with Pr, Nd or a noble gas. Eleven electron barriers with those metals, seven of them Cr's, were then 0.77 eV off, or 0.43 without Cr on BN, which was 2.2 eV too low. Three more were stopped unfinished.", "properties": {"electron barrier": {"bar": "missed, with an error in a change of substrate of 0.63 eV, against a bar of 0.40 and 1.31 for predicting no change", "least_change_taken_as_resolved": "0.65 eV"}, "hole barrier": {"bar": "missed, with an error in a change of substrate of 0.80 eV, against a bar of 0.40 and 1.71 for predicting no change", "least_change_taken_as_resolved": "0.8 eV"}}, "failed": {"a barrier's change between two metals on one substrate": "an error of 0.44 eV, against a bar of 0.40 and 0.38 for predicting no change", "work of separation": "an error in a change of 1.04 J/m², against a bar of 0.45 and 0.54 for predicting no change"}}, "known_limit": "Against measurements of liquid metals on crystals with a gap, this method's works of separation did worse than predicting no change. They are those of ideal, clean faces, and can be many times the measured ones, above all on diamond, SiC and nitrides.", "warnings": ["Nothing tests whether the two crystals would react, or whether this interface could be grown. Other faces, endings or oxygen contents can give very different values."], "substrate": {"formula": "Cu2HgSiS4", "space_group": "Pmn2_1", "lattice_lengths_A": [7.58, 6.42, 6.249], "face": "(010)", "cells_in_the_ending": 1, "outer_planes_before_relaxing": "Cu₂S₂, SiS at 0.9 Å, HgS at 1.2 Å", "hse06_gap_eV": 1.64, "spin_orbit_coupling_included": true, "bare_ionisation_energy_eV": 5.92, "bare_electron_affinity_eV": 4.28}, "film": {"formula": "TaN", "space_group": "Fm-3m", "lattice_lengths_A": [4.389, 4.389, 4.389], "face": "(100)", "cells_in_the_ending": 1, "outer_planes_before_relaxing": "TaN, TaN at 2.2 Å", "bare_work_function_eV": 3.02}, "fit": "10 cells of TaN(100) on 2 of Cu₂HgSiS₄(010), with [011] along [001], in 94.7 Å² and 248 atoms; the film is strained by +0.7% and −2.3% in the plane and +0.7% along its normal", "values": {"electron_barrier_eV": 0.76, "hole_barrier_eV": 0.88, "work_of_separation_J_per_m2": 1.34, "shortest_distance_across_A": 2.53, "interface_dipole_eV": -2.02}, "standard_errors": {}, "definitions": {"electron_barrier_eV": "The substrate's conduction edge less the Fermi level.", "hole_barrier_eV": "The Fermi level less the substrate's valence edge.", "work_of_separation_J_per_m2": "The energy to part the interface into two relaxed slabs, with the film still strained.", "shortest_distance_across_A": "The shortest distance between an atom of the substrate and one of the film.", "interface_dipole_eV": "How far joining raises the film's levels against the substrate's, from where a common vacuum level puts them."}, "search": ["the learned potential PET-MAD, with D3's dispersion, relaxed 32 placings, and has a work of separation of 1.20 J/m² for this one", "Cu₂HgSiS₄ ends, before relaxing and in one cell of its face, in Cu₂S₂, SiS at 0.9 Å, HgS at 1.2 Å", "TaN ends, before relaxing and in one cell of its face, in TaN, TaN at 2.2 Å"], "other_endings": [], "bonding": "shortest distance across 2.53 Å (Ta–S, the film's atom first); contacts within 1.17 times their covalent radii and 0.7 Å of both atoms' shortest: Ta–S 6.3 per nm² at 2.53–2.63 Å, Ta–Hg 2.1 per nm² at 2.97–3.07 Å", "structure": {"cell_A": [[6.249, 0.0, 0.0], [0.0, 15.16, 0.0], [0.0, 0.0, 51.2]], "symbols": "S S Cu Cu S Si Hg S S Hg Si S Cu Cu S S S S Cu Cu S Si Hg S S Hg Si S Cu Cu S S S S Cu Cu S Si Hg S S Hg Si S Cu Cu S S S S Cu Cu S Si Hg S S Hg Si S Cu Cu S S S S Cu Cu S Si Hg S S Hg Si S Cu Cu S S S S Cu Cu S Si Hg S S Hg Si S Cu Cu S S S S Cu Cu S Si Hg S S Hg Si S Cu Cu S S S S Cu Cu S Si Hg S S Hg Si S Cu Cu S S Ta N Ta N Ta N Ta N Ta N Ta N Ta N Ta N Ta N Ta N Ta N Ta N Ta N Ta N Ta N Ta N Ta N Ta N Ta N Ta N Ta N Ta N Ta N Ta N Ta N Ta N Ta N Ta N Ta N Ta N Ta N Ta N Ta N Ta N Ta N Ta N Ta N Ta N Ta N Ta N Ta N Ta N Ta N Ta N Ta N Ta N Ta N Ta N Ta N Ta N Ta N Ta N Ta N Ta N Ta N Ta N Ta N Ta N Ta N Ta N", "substrate_atoms": 128, "positions_from_the_learned_potential_A": [[5.37, 1.7, 6.86], [5.36, 5.9, 6.85], [3.3, 1.82, 7.63], [3.29, 5.77, 7.62], [2.04, 0.01, 7.49], [6.17, 0.01, 7.86], [6.19, 3.81, 8.04], [2.5, 3.79, 8.26], [5.73, 0.0, 9.99], [3.18, 0.0, 9.95], [3.1, 3.8, 10.31], [5.23, 3.79, 10.47], [0.0, 1.87, 11.17], [0.0, 5.71, 11.17], [2.28, 2.07, 11.28], [2.28, 5.52, 11.28], [5.4, 1.69, 13.3], [5.4, 5.89, 13.3], [3.13, 1.91, 13.4], [3.13, 5.67, 13.4], [2.11, 0.0, 14.13], [6.22, 0.0, 14.33], [0.04, 3.79, 14.51], [2.58, 3.79, 14.58], [5.7, 0.0, 16.41], [3.17, 0.0, 16.48], [3.1, 3.79, 16.66], [5.23, 3.79, 16.86], [0.01, 1.88, 17.59], [0.01, 5.7, 17.59], [2.28, 2.1, 17.69], [2.28, 5.48, 17.69], [5.4, 1.69, 19.72], [5.4, 5.89, 19.72], [3.13, 1.91, 19.82], [3.13, 5.67, 19.82], [2.11, 0.0, 20.55], [6.22, 0.0, 20.75], [0.04, 3.79, 20.93], [2.58, 3.79, 21.0], [5.7, 0.0, 22.83], [3.17, 0.0, 22.9], [3.1, 3.79, 23.08], [5.23, 3.79, 23.28], [0.01, 1.88, 24.01], [0.01, 5.7, 24.01], [2.28, 2.1, 24.11], [2.28, 5.48, 24.11], [5.3, 1.73, 26.06], [5.4, 5.86, 26.1], [3.04, 1.95, 26.27], [3.11, 5.84, 26.29], [1.93, 15.16, 26.73], [6.06, 15.16, 26.97], [6.17, 3.75, 27.61], [2.77, 3.79, 27.56], [5.48, 0.0, 29.07], [3.02, 15.15, 28.95], [2.76, 3.6, 29.64], [4.73, 3.83, 30.52], [5.96, 2.13, 29.76], [5.88, 5.5, 29.57], [1.86, 1.78, 30.4], [1.6, 5.07, 30.56], [5.37, 9.28, 6.86], [5.36, 13.48, 6.85], [3.3, 9.4, 7.63], [3.29, 13.35, 7.62], [2.04, 7.59, 7.49], [6.17, 7.59, 7.86], [6.19, 11.39, 8.04], [2.5, 11.37, 8.26], [5.73, 7.58, 9.99], [3.18, 7.58, 9.95], [3.1, 11.38, 10.31], [5.23, 11.37, 10.47], [0.0, 9.45, 11.17], [0.0, 13.29, 11.17], [2.28, 9.65, 11.28], [2.28, 13.1, 11.28], [5.4, 9.27, 13.3], [5.4, 13.47, 13.3], [3.13, 9.49, 13.4], [3.13, 13.25, 13.4], [2.11, 7.58, 14.13], [6.22, 7.58, 14.33], [0.04, 11.37, 14.51], [2.58, 11.37, 14.58], [5.7, 7.58, 16.41], [3.17, 7.58, 16.48], [3.1, 11.37, 16.66], [5.23, 11.37, 16.86], [0.01, 9.46, 17.59], [0.01, 13.28, 17.59], [2.28, 9.68, 17.69], [2.28, 13.06, 17.69], [5.4, 9.27, 19.72], [5.4, 13.47, 19.72], [3.13, 9.49, 19.82], [3.13, 13.25, 19.82], [2.11, 7.58, 20.55], [6.22, 7.58, 20.75], [0.04, 11.37, 20.93], [2.58, 11.37, 21.0], [5.7, 7.58, 22.83], [3.17, 7.58, 22.9], [3.1, 11.37, 23.08], [5.23, 11.37, 23.28], [0.01, 9.46, 24.01], [0.01, 13.28, 24.01], [2.28, 9.68, 24.11], [2.28, 13.06, 24.11], [5.4, 9.3, 26.1], [5.31, 13.42, 26.06], [3.11, 9.3, 26.29], [3.04, 13.2, 26.27], [2.07, 7.57, 27.33], [6.19, 7.58, 27.08], [6.17, 11.4, 27.61], [2.77, 11.36, 27.56], [5.33, 7.58, 29.06], [2.86, 7.58, 30.27], [2.76, 11.56, 29.64], [4.73, 11.33, 30.52], [5.87, 9.65, 29.6], [5.96, 13.03, 29.75], [1.6, 10.09, 30.56], [1.86, 13.38, 30.4], [0.1, 3.03, 43.98], [4.78, 4.55, 44.35], [4.84, 4.55, 42.05], [0.15, 3.04, 41.79], [0.1, 3.04, 39.57], [4.78, 4.55, 39.79], [4.77, 4.6, 37.58], [0.08, 3.08, 37.31], [0.1, 3.12, 35.09], [4.75, 4.62, 35.34], [4.84, 4.45, 33.05], [0.23, 2.99, 32.9], [0.1, 15.16, 43.98], [4.78, 1.52, 44.35], [4.84, 1.52, 42.05], [0.15, 0.01, 41.79], [0.1, 0.01, 39.57], [4.78, 1.52, 39.79], [4.89, 1.43, 37.58], [0.27, 0.0, 37.26], [0.24, 0.0, 35.03], [4.89, 1.47, 35.33], [4.91, 1.46, 33.12], [0.19, 0.0, 32.73], [0.1, 12.13, 43.98], [4.78, 13.65, 44.35], [4.84, 13.65, 42.05], [0.15, 12.14, 41.79], [0.1, 12.13, 39.57], [4.78, 13.65, 39.79], [4.89, 13.74, 37.58], [0.08, 12.1, 37.31], [0.1, 12.05, 35.09], [4.89, 13.71, 35.33], [4.91, 13.71, 33.12], [0.23, 12.17, 32.9], [0.1, 9.1, 43.98], [4.78, 10.61, 44.35], [4.84, 10.62, 42.05], [0.15, 9.1, 41.79], [0.1, 9.1, 39.57], [4.78, 10.62, 39.79], [4.78, 10.56, 37.58], [0.19, 9.18, 37.3], [0.17, 9.19, 35.08], [4.75, 10.54, 35.35], [4.85, 10.71, 33.05], [0.12, 9.04, 32.88], [0.1, 6.06, 43.98], [4.78, 7.58, 44.35], [4.84, 7.59, 42.05], [0.15, 6.07, 41.79], [0.1, 6.07, 39.57], [4.78, 7.59, 39.79], [4.88, 7.6, 37.57], [0.16, 6.0, 37.3], [0.16, 5.98, 35.08], [4.88, 7.59, 35.31], [4.83, 7.58, 33.13], [0.12, 6.12, 32.88], [3.22, 3.03, 43.98], [1.66, 4.55, 44.35], [1.71, 4.55, 42.05], [3.28, 3.04, 41.79], [3.22, 3.04, 39.57], [1.65, 4.55, 39.79], [1.77, 4.5, 37.58], [3.37, 2.97, 37.32], [3.35, 2.99, 35.11], [1.79, 4.5, 35.34], [1.67, 4.65, 33.03], [3.25, 3.01, 32.97], [3.22, 15.16, 43.98], [1.66, 1.52, 44.35], [1.71, 1.52, 42.05], [3.28, 0.01, 41.79], [3.22, 0.01, 39.57], [1.65, 1.52, 39.79], [1.7, 1.59, 37.57], [3.21, 0.01, 37.28], [3.24, 0.01, 35.04], [1.69, 1.6, 35.29], [1.78, 1.47, 32.98], [3.37, 0.0, 32.75], [3.22, 12.13, 43.98], [1.66, 13.65, 44.35], [1.71, 13.65, 42.05], [3.28, 12.14, 41.79], [3.22, 12.13, 39.57], [1.65, 13.65, 39.79], [1.71, 13.58, 37.57], [3.38, 12.2, 37.32], [3.35, 12.17, 35.11], [1.7, 13.57, 35.29], [1.78, 13.69, 32.98], [3.26, 12.16, 32.97], [3.22, 9.1, 43.98], [1.66, 10.61, 44.35], [1.71, 10.62, 42.05], [3.28, 9.1, 41.79], [3.22, 9.1, 39.57], [1.65, 10.62, 39.79], [1.77, 10.69, 37.58], [3.21, 9.04, 37.31], [3.2, 9.03, 35.1], [1.79, 10.68, 35.34], [1.67, 10.52, 33.03], [3.35, 9.17, 32.92], [3.22, 6.06, 43.98], [1.66, 7.58, 44.35], [1.71, 7.59, 42.05], [3.28, 6.07, 41.79], [3.22, 6.07, 39.57], [1.65, 7.59, 39.79], [1.62, 7.57, 37.58], [3.23, 6.14, 37.31], [3.2, 6.13, 35.1], [1.58, 7.58, 35.35], [1.85, 7.58, 33.04], [3.35, 6.0, 32.92]], "relaxed_positions_A": [[5.37, 1.7, 6.86], [5.36, 5.9, 6.85], [3.3, 1.82, 7.63], [3.29, 5.77, 7.62], [2.04, 0.01, 7.49], [6.17, 0.01, 7.86], [6.19, 3.81, 8.04], [2.5, 3.79, 8.26], [5.73, 0.0, 9.99], [3.18, 0.0, 9.95], [3.1, 3.8, 10.31], [5.23, 3.79, 10.47], [0.0, 1.87, 11.17], [0.0, 5.71, 11.17], [2.28, 2.07, 11.28], [2.28, 5.52, 11.28], [5.4, 1.69, 13.3], [5.4, 5.89, 13.3], [3.13, 1.91, 13.4], [3.13, 5.67, 13.4], [2.11, 0.0, 14.13], [6.22, 0.0, 14.33], [0.04, 3.79, 14.51], [2.58, 3.79, 14.58], [5.7, 0.0, 16.41], [3.17, 0.0, 16.48], [3.1, 3.79, 16.66], [5.23, 3.79, 16.86], [0.01, 1.88, 17.59], [0.01, 5.7, 17.59], [2.28, 2.1, 17.69], [2.28, 5.48, 17.69], [5.4, 1.69, 19.72], [5.4, 5.89, 19.72], [3.13, 1.91, 19.82], [3.13, 5.67, 19.82], [2.11, 0.0, 20.55], [6.22, 0.0, 20.75], [0.04, 3.79, 20.93], [2.58, 3.79, 21.0], [5.7, 0.0, 22.83], [3.17, 0.0, 22.9], [3.1, 3.79, 23.08], [5.23, 3.79, 23.28], [0.01, 1.88, 24.01], [0.01, 5.7, 24.01], [2.28, 2.1, 24.11], [2.28, 5.48, 24.11], [5.32, 1.73, 26.07], [5.41, 5.87, 26.09], [3.05, 1.97, 26.28], [3.12, 5.81, 26.27], [1.95, 15.16, 26.75], [6.07, 15.16, 26.99], [6.17, 3.79, 27.61], [2.81, 3.79, 27.61], [5.48, 0.0, 29.1], [3.02, 15.16, 28.97], [2.78, 3.63, 29.71], [4.76, 3.82, 30.58], [5.95, 2.11, 29.81], [5.88, 5.52, 29.67], [1.88, 1.8, 30.42], [1.65, 5.15, 30.6], [5.37, 9.28, 6.86], [5.36, 13.48, 6.85], [3.3, 9.4, 7.63], [3.29, 13.35, 7.62], [2.04, 7.59, 7.49], [6.17, 7.59, 7.86], [6.19, 11.39, 8.04], [2.5, 11.37, 8.26], [5.73, 7.58, 9.99], [3.18, 7.58, 9.95], [3.1, 11.38, 10.31], [5.23, 11.37, 10.47], [0.0, 9.45, 11.17], [0.0, 13.29, 11.17], [2.28, 9.65, 11.28], [2.28, 13.1, 11.28], [5.4, 9.27, 13.3], [5.4, 13.47, 13.3], [3.13, 9.49, 13.4], [3.13, 13.25, 13.4], [2.11, 7.58, 14.13], [6.22, 7.58, 14.33], [0.04, 11.37, 14.51], [2.58, 11.37, 14.58], [5.7, 7.58, 16.41], [3.17, 7.58, 16.48], [3.1, 11.37, 16.66], [5.23, 11.37, 16.86], [0.01, 9.46, 17.59], [0.01, 13.28, 17.59], [2.28, 9.68, 17.69], [2.28, 13.06, 17.69], [5.4, 9.27, 19.72], [5.4, 13.47, 19.72], [3.13, 9.49, 19.82], [3.13, 13.25, 19.82], [2.11, 7.58, 20.55], [6.22, 7.58, 20.75], [0.04, 11.37, 20.93], [2.58, 11.37, 21.0], [5.7, 7.58, 22.83], [3.17, 7.58, 22.9], [3.1, 11.37, 23.08], [5.23, 11.37, 23.28], [0.01, 9.46, 24.01], [0.01, 13.28, 24.01], [2.28, 9.68, 24.11], [2.28, 13.06, 24.11], [5.41, 9.29, 26.09], [5.32, 13.43, 26.07], [3.12, 9.35, 26.27], [3.05, 13.19, 26.28], [2.11, 7.58, 27.28], [6.25, 7.58, 27.03], [6.17, 11.37, 27.61], [2.81, 11.37, 27.61], [5.42, 7.58, 29.02], [3.21, 7.58, 30.46], [2.78, 11.53, 29.71], [4.76, 11.34, 30.58], [5.88, 9.64, 29.67], [5.95, 13.05, 29.81], [1.65, 10.01, 30.61], [1.88, 13.36, 30.42], [0.01, 3.03, 44.02], [4.7, 4.55, 44.38], [4.75, 4.55, 42.09], [0.07, 3.04, 41.83], [0.01, 3.04, 39.61], [4.69, 4.55, 39.83], [4.7, 4.6, 37.61], [0.1, 3.07, 37.4], [0.04, 3.15, 35.16], [4.7, 4.68, 35.41], [4.86, 4.38, 33.14], [0.28, 3.0, 32.99], [0.01, 15.16, 44.02], [4.7, 1.52, 44.38], [4.75, 1.52, 42.09], [0.07, 0.01, 41.83], [0.01, 0.0, 39.61], [4.69, 1.52, 39.83], [4.94, 1.4, 37.6], [0.3, 0.0, 37.26], [0.3, 0.0, 35.03], [4.88, 1.44, 35.29], [4.96, 1.43, 33.13], [0.25, 0.0, 32.68], [0.01, 12.12, 44.02], [4.7, 13.64, 44.38], [4.75, 13.65, 42.09], [0.07, 12.13, 41.83], [0.01, 12.13, 39.61], [4.69, 13.65, 39.83], [4.94, 13.77, 37.61], [0.1, 12.11, 37.4], [0.04, 12.02, 35.16], [4.87, 13.72, 35.28], [4.96, 13.74, 33.13], [0.28, 12.17, 32.99], [0.01, 9.09, 44.02], [4.7, 10.61, 44.38], [4.75, 10.62, 42.09], [0.07, 9.1, 41.83], [0.01, 9.1, 39.61], [4.69, 10.62, 39.83], [4.72, 10.57, 37.61], [0.13, 9.22, 37.39], [0.13, 9.23, 35.12], [4.71, 10.48, 35.41], [4.86, 10.78, 33.14], [0.11, 9.03, 32.95], [0.01, 6.06, 44.02], [4.7, 7.58, 44.38], [4.75, 7.58, 42.09], [0.07, 6.07, 41.83], [0.01, 6.07, 39.61], [4.69, 7.58, 39.83], [4.86, 7.59, 37.59], [0.12, 5.95, 37.39], [0.12, 5.94, 35.12], [4.86, 7.59, 35.28], [4.75, 7.58, 33.12], [0.11, 6.14, 32.95], [3.14, 3.03, 44.02], [1.58, 4.55, 44.38], [1.63, 4.55, 42.09], [3.19, 3.04, 41.83], [3.14, 3.04, 39.61], [1.57, 4.55, 39.83], [1.78, 4.46, 37.6], [3.37, 2.94, 37.38], [3.39, 3.04, 35.17], [1.76, 4.49, 35.37], [1.68, 4.7, 33.09], [3.26, 3.0, 33.07], [3.14, 15.16, 44.02], [1.58, 1.52, 44.38], [1.63, 1.52, 42.09], [3.19, 0.01, 41.83], [3.14, 0.0, 39.61], [1.57, 1.52, 39.83], [1.74, 1.57, 37.61], [3.26, 0.01, 37.32], [3.19, 0.01, 35.05], [1.71, 1.63, 35.31], [1.81, 1.47, 33.03], [3.4, 0.0, 32.74], [3.14, 12.12, 44.02], [1.58, 13.64, 44.38], [1.63, 13.65, 42.09], [3.19, 12.13, 41.83], [3.14, 12.13, 39.61], [1.57, 13.65, 39.83], [1.75, 13.6, 37.61], [3.38, 12.23, 37.38], [3.39, 12.12, 35.17], [1.71, 13.54, 35.3], [1.81, 13.69, 33.03], [3.26, 12.16, 33.07], [3.14, 9.09, 44.02], [1.58, 10.61, 44.38], [1.63, 10.62, 42.09], [3.19, 9.1, 41.83], [3.14, 9.1, 39.61], [1.57, 10.62, 39.83], [1.79, 10.71, 37.6], [3.18, 9.0, 37.4], [3.11, 8.96, 35.19], [1.76, 10.68, 35.37], [1.68, 10.47, 33.1], [3.38, 9.19, 33.03], [3.14, 6.06, 44.02], [1.58, 7.58, 44.38], [1.63, 7.58, 42.09], [3.19, 6.07, 41.83], [3.14, 6.07, 39.61], [1.57, 7.58, 39.83], [1.47, 7.58, 37.61], [3.18, 6.17, 37.4], [3.11, 6.21, 35.18], [1.45, 7.58, 35.41], [1.86, 7.58, 33.1], [3.38, 5.97, 33.03]], "largest_force_eV_per_A": 0.047}, "run_times": ["structure search with the learned potential PET-MAD and D3 (248 atoms): 373 s on 16 vCPUs (AMD EPYC).", "r²SCAN+rVV10 potentials and edges of a bulk crystal in our DFT code (16 atoms): 8 s on 16 vCPUs (AMD EPYC).", "HSE06 band edges of a bulk crystal in our DFT code (16 atoms): 9 s on 16 vCPUs (AMD EPYC).", "r²SCAN+rVV10 relaxation of a slab in our DFT code, 3 runs (120 to 248 atoms): 215 to 3,152 s each on 16 vCPUs (AMD EPYC).", "r²SCAN+rVV10 single point of a slab in our DFT code (248 atoms): 360 s on 60 vCPUs (AMD EPYC).", "r²SCAN+rVV10 single point of a slab in our DFT code, 2 runs (120 to 128 atoms): 87 to 159 s each on 16 vCPUs (AMD EPYC)."]}